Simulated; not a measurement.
{"material": "Im-3m Fe(110) on P2₁/m HfS₃(001)", "family": "metals on semiconductors and insulators", "design": {"substrate": "HfS3", "film": "Fe", "fit": 1}, "method": "One abrupt interface between two stoichiometric slabs in vacuum, at 0 K, with the film strained to the substrate. Indices are on the axes of each space group's standard setting. Each crystal was relaxed beforehand in r²SCAN+rVV10 in VASP. The learned potential PET-MAD ranked its faces and endings, and with D3 chose the arrangement, and but for magnetic metals and some other magnets set the film's thinning and inner displacements and each slab's far face, which DFT holds as they are. r²SCAN+rVV10 in our DFT code (PAW, 480 eV, dipole correction) relaxed up to 6 Å on each side of the interface, and the same atoms of each slab alone, for up to three pairs of endings. The values are those of the pair with the highest work of separation less the cost of its two cuts, which is the potential's less what the bare slabs gain in DFT. Band edges are those of the unstrained bulk crystals in HSE06, plus any spin–orbit shift from r²SCAN in VASP, lined up by the atoms' potentials in each slab's middle, and followed to the interface along any field there.", "check_against_measurements": {"summary": "The barriers were compared with published measurements on 249 pairs, whatever face was measured and with a pair's two barriers related by its measured gap, and were 0.45 eV off for electrons and 0.53 for holes (root mean square), with the largest misses on wide gaps. Their differences between two substrates under one metal beat predicting none, though for electrons only narrowly without the gaps of over 5 eV, but those between two metals on one substrate didn't: they were 0.44 eV off against 0.38, though 70% of those measured at 0.2 eV or more had the right sign. The works were compared with those of 62 pairs, mostly from liquid drops on ceramics or glass and then raised by 28% (the median by which the solid metals' calculated surface energies exceed their liquids' measured surface tensions), and were 0.76 J/m² too high on average, most of all on nitrides, SiC and diamond, and their differences were worse than predicting none (1.04 against 0.54 J/m²). The dipole is unchecked. Where two metals' barriers were calculated to differ by 0.65 eV or more, the measured difference was typically a third of that, so a ranking of metals is the calculation's, and may not hold in real contacts. The 25 electron barriers that were calculated at 0.6 eV or less, with 1.5 eV or more for holes, were 0.5 eV too low on average. About a fifth of the library was added after this comparison: most of its magnets, ordered alloys and semimetals, every crystal of over 24 atoms, and those with Pr, Nd or a noble gas. Eleven electron barriers with those metals, seven of them Cr's, were then 0.77 eV off, or 0.43 without Cr on BN, which was 2.2 eV too low. Three more were stopped unfinished.", "properties": {"electron barrier": {"bar": "missed, with an error in a change of substrate of 0.63 eV, against a bar of 0.40 and 1.31 for predicting no change", "least_change_taken_as_resolved": "0.65 eV"}, "hole barrier": {"bar": "missed, with an error in a change of substrate of 0.80 eV, against a bar of 0.40 and 1.71 for predicting no change", "least_change_taken_as_resolved": "0.8 eV"}}, "failed": {"a barrier's change between two metals on one substrate": "an error of 0.44 eV, against a bar of 0.40 and 0.38 for predicting no change", "work of separation": "an error in a change of 1.04 J/m², against a bar of 0.45 and 0.54 for predicting no change"}}, "known_limit": "Against measurements of liquid metals on crystals with a gap, this method's works of separation did worse than predicting no change. They are those of ideal, clean faces, and can be many times the measured ones, above all on diamond, SiC and nitrides.", "warnings": ["Nothing tests how far the two crystals would react in time, or whether this interface could be grown. Other faces, endings or oxygen contents can give very different values."], "caution": "Some of these results are doubtful; see the notes after them.", "substrate": {"formula": "HfS3", "space_group": "P2_1/m", "lattice_lengths_A": [5.096, 3.591, 8.996], "face": "(001)", "cells_in_the_ending": 1, "outer_planes_before_relaxing": "S₂, Hf at 1.6 Å, S at 2.5 Å", "on_the_relaxed_bare_face": "each element's outermost atom lies at a depth of 0.0 Å for S and 1.6 Å for Hf", "hse06_gap_eV": 1.94, "r2scan_rvv10_gap_without_spin_orbit_coupling_eV": 1.41, "spin_orbit_coupling_included": true, "bare_ionisation_energy_eV": 6.54, "bare_electron_affinity_eV": 4.61}, "film": {"formula": "Fe", "space_group": "Im-3m", "lattice_lengths_A": [2.855, 2.855, 2.855], "face": "(110)", "cells_in_the_ending": 1, "outer_planes_before_relaxing": "Fe, Fe at 2.0 Å", "note": "The lattice lengths are the unstrained crystal's, and the bare levels the strained film's.", "bare_work_function_eV": 4.76}, "fit": "6 cells of Fe(110) on 2 of HfS₃(001), with [1-1-1] along [100], in 36.6 Å² and 84 atoms; the film is strained by +3.0% and +2.7% in the plane and −3.2% along its normal", "values": {"electron_barrier_eV": 0.13, "hole_barrier_eV": 1.81, "work_of_separation_J_per_m2": 2.01, "shortest_distance_across_A": 2.27, "interface_dipole_eV": 0.02}, "standard_errors": {"electron_barrier_eV": 0.2, "hole_barrier_eV": 0.2, "interface_dipole_eV": 0.2}, "definitions": {"electron_barrier_eV": "The substrate's conduction edge less the Fermi level.", "hole_barrier_eV": "The Fermi level less the substrate's valence edge.", "work_of_separation_J_per_m2": "The energy to part the interface into two relaxed slabs, with the film still strained.", "shortest_distance_across_A": "The shortest distance between an atom of the substrate and one of the film.", "interface_dipole_eV": "How far joining raises the film's levels against the substrate's, from where a common vacuum level puts them.", "standard_errors": "Rough allowances for tied endings, a field in a slab, charge in r²SCAN's bands or a semimetal's gap on the k-mesh. They aren't statistical, and leave out the method's own error."}, "search": ["the learned potential PET-MAD, with D3's dispersion, relaxed 32 placings, and has a work of separation of 3.29 J/m² for this one", "HfS₃ ends, before relaxing and in one cell of its face, in S₂, Hf at 1.6 Å, S at 2.5 Å", "the potential has no spin, and was given Cr in place of Fe", "in the search, ferromagnetic Fe kept its bulk's structure throughout"], "other_endings": [], "bonding": "shortest distance across 2.27 Å (Fe–S, the film's atom first); contacts within 1.17 times their covalent radii and 0.7 Å of both atoms' shortest: Fe–S 32.8 per nm² at 2.27–2.58 Å", "structure": {"cell_A": [[0.0, 5.096, 0.0], [-7.182, 0.0, 0.0], [0.0, 0.0, 50.4]], "symbols": "S S Hf S S Hf S S S S Hf S S Hf S S S S Hf S S Hf S S S S Hf S S Hf S S S S Hf S S Hf S S S S Hf S S Hf S S Fe Fe Fe Fe Fe Fe Fe Fe Fe Fe Fe Fe Fe Fe Fe Fe Fe Fe Fe Fe Fe Fe Fe Fe Fe Fe Fe Fe Fe Fe Fe Fe Fe Fe Fe Fe", "substrate_atoms": 48, "positions_from_the_learned_potential_A": [[-2.69, 4.94, 7.63], [-2.7, 1.92, 7.64], [-0.9, 0.88, 9.18], [-0.9, 3.43, 10.09], [-2.69, 0.87, 11.03], [-2.69, 3.42, 11.93], [-0.9, 2.38, 13.48], [-0.9, 4.45, 13.49], [-2.69, 1.02, 16.53], [-2.69, 3.1, 16.55], [-0.9, 2.05, 18.09], [-0.9, 4.6, 19.0], [-2.69, 2.05, 19.95], [-2.69, 4.6, 20.85], [-0.9, 3.56, 22.39], [-0.9, 0.54, 22.41], [-2.69, 2.2, 25.45], [-2.69, 4.28, 25.47], [-0.9, 3.23, 27.01], [-0.9, 0.66, 27.94], [-2.69, 3.23, 28.89], [-2.68, 0.68, 29.78], [-0.75, 4.23, 31.27], [-0.91, 1.69, 31.26], [-6.28, 4.94, 7.63], [-6.29, 1.92, 7.64], [-4.49, 0.88, 9.18], [-4.49, 3.43, 10.09], [-6.29, 0.87, 11.03], [-6.28, 3.42, 11.93], [-4.49, 2.38, 13.48], [-4.49, 4.45, 13.49], [-6.28, 1.02, 16.53], [-6.28, 3.1, 16.55], [-4.49, 2.05, 18.09], [-4.49, 4.6, 19.0], [-6.28, 2.05, 19.95], [-6.28, 4.6, 20.85], [-4.49, 3.56, 22.39], [-4.49, 0.54, 22.41], [-6.28, 2.2, 25.45], [-6.28, 4.28, 25.47], [-4.49, 3.23, 27.01], [-4.48, 0.7, 27.95], [-6.28, 3.23, 28.85], [-6.28, 0.69, 29.77], [-4.47, 4.78, 31.26], [-4.66, 2.24, 31.29], [-5.1, 0.26, 42.77], [-3.9, 1.11, 40.82], [-5.1, 0.26, 38.86], [-3.9, 1.11, 36.91], [-5.1, 0.26, 34.95], [-3.9, 1.11, 33.0], [-0.31, 1.11, 42.77], [-6.29, 1.96, 40.82], [-0.31, 1.11, 38.86], [-6.29, 1.96, 36.91], [-0.31, 1.11, 34.95], [-6.29, 1.96, 33.0], [-2.7, 1.96, 42.77], [-1.51, 2.81, 40.82], [-2.7, 1.96, 38.86], [-1.51, 2.81, 36.91], [-2.7, 1.96, 34.95], [-1.51, 2.81, 33.0], [-5.1, 2.81, 42.77], [-3.9, 3.66, 40.82], [-5.1, 2.81, 38.86], [-3.9, 3.66, 36.91], [-5.1, 2.81, 34.95], [-3.9, 3.66, 33.0], [-0.31, 3.66, 42.77], [-6.29, 4.51, 40.82], [-0.31, 3.66, 38.86], [-6.29, 4.51, 36.91], [-0.31, 3.66, 34.95], [-6.29, 4.51, 33.0], [-2.7, 4.51, 42.77], [-1.51, 0.26, 40.82], [-2.7, 4.51, 38.86], [-1.51, 0.26, 36.91], [-2.7, 4.51, 34.95], [-1.51, 0.26, 33.0]], "relaxed_positions_A": [[-2.69, 4.94, 7.63], [-2.7, 1.92, 7.64], [-0.9, 0.88, 9.18], [-0.9, 3.43, 10.09], [-2.69, 0.87, 11.03], [-2.69, 3.42, 11.93], [-0.9, 2.38, 13.48], [-0.9, 4.45, 13.49], [-2.69, 1.02, 16.53], [-2.69, 3.1, 16.55], [-0.9, 2.05, 18.09], [-0.9, 4.6, 19.0], [-2.69, 2.05, 19.95], [-2.69, 4.6, 20.85], [-0.9, 3.56, 22.39], [-0.9, 0.54, 22.41], [-2.69, 2.2, 25.45], [-2.69, 4.28, 25.47], [-0.9, 3.23, 27.01], [-0.92, 0.68, 27.96], [-2.69, 3.23, 28.87], [-2.69, 0.69, 29.87], [-0.85, 4.4, 31.22], [-0.87, 1.9, 31.25], [-6.28, 4.94, 7.63], [-6.29, 1.92, 7.64], [-4.49, 0.88, 9.18], [-4.49, 3.43, 10.09], [-6.29, 0.87, 11.03], [-6.28, 3.42, 11.93], [-4.49, 2.38, 13.48], [-4.49, 4.45, 13.49], [-6.28, 1.02, 16.53], [-6.28, 3.1, 16.55], [-4.49, 2.05, 18.09], [-4.49, 4.6, 19.0], [-6.28, 2.05, 19.95], [-6.28, 4.6, 20.85], [-4.49, 3.56, 22.39], [-4.49, 0.54, 22.41], [-6.28, 2.2, 25.45], [-6.28, 4.28, 25.47], [-4.49, 3.23, 27.01], [-4.47, 0.69, 27.96], [-6.28, 3.23, 28.84], [-6.28, 0.69, 29.8], [-4.52, 4.56, 31.25], [-4.54, 2.06, 31.22], [-5.09, 0.26, 42.92], [-3.9, 1.1, 40.96], [-5.09, 0.26, 39.01], [-3.9, 1.09, 37.05], [-5.11, 0.22, 35.08], [-3.88, 1.0, 33.14], [-0.31, 1.1, 42.92], [-6.29, 1.95, 40.96], [-0.31, 1.1, 39.01], [-6.29, 1.95, 37.07], [-0.28, 1.14, 35.08], [-6.28, 1.94, 33.02], [-2.7, 1.95, 42.92], [-1.5, 2.8, 40.96], [-2.7, 1.95, 39.01], [-1.5, 2.82, 37.06], [-2.71, 1.95, 35.11], [-1.48, 2.88, 33.21], [-5.09, 2.8, 42.92], [-3.9, 3.65, 40.96], [-5.09, 2.8, 39.01], [-3.9, 3.64, 37.06], [-5.12, 2.76, 35.09], [-3.92, 3.57, 33.21], [-0.31, 3.65, 42.92], [-6.29, 4.5, 40.96], [-0.31, 3.65, 39.01], [-6.29, 4.5, 37.07], [-0.28, 3.69, 35.09], [-6.3, 4.52, 33.02], [-2.7, 4.5, 42.92], [-1.5, 0.26, 40.96], [-2.7, 4.5, 39.01], [-1.5, 0.27, 37.05], [-2.69, 4.5, 35.11], [-1.51, 0.35, 33.14]], "largest_force_eV_per_A": 0.071}, "notes_on_the_results": {"warnings": ["The Fermi level has reached r²SCAN's own conduction band, whose carriers hold it back, so the barriers are less sure. The edges are read just behind the relaxed atoms."]}, "run_times": ["structure search with the learned potential PET-MAD and D3 (84 atoms): 96 s on 16 vCPUs (Intel Xeon).", "r²SCAN+rVV10 potentials and edges of a bulk crystal in our DFT code (8 atoms): 7 s on 16 vCPUs (Intel Xeon).", "HSE06 band edges of a bulk crystal in our DFT code (8 atoms): 13 s on 16 vCPUs (Intel Xeon).", "r²SCAN+rVV10 relaxation of a slab in our DFT code, 3 runs (36 to 84 atoms): 70 to 1,618 s each on 16 vCPUs (Intel Xeon).", "r²SCAN+rVV10 single point of a slab in our DFT code (84 atoms): 634 s on 60 vCPUs (Intel Xeon).", "r²SCAN+rVV10 single point of a slab in our DFT code, 2 runs (36 to 48 atoms): 77 to 93 s each on 16 vCPUs (Intel Xeon).", "r²SCAN+rVV10 single point of a slab in our DFT code, with no result as it stopped with an error, 2 runs: 1,352 to 1,540 s each on 16 vCPUs (Intel Xeon)."]}